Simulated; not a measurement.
{"title": "Ordered monolayers of R–SH (R = undec-10-enyl) on bare Cu₂O(111)", "method": "Plane-wave PAW DFT in VASP 6.6.1, at 0 K with no vibrations. rev-vdW-DF2 relaxed the structures, and r²SCAN+rVV10, optB88-vdW and BEEF-vdW are single points on those. The three vdW-DFs use VASP's recommended PAW datasets at 500 eV, and r²SCAN+rVV10 harder ones at 600 eV. The single points have real-space projectors, a dipole correction and on a metal a finer mesh of k-points than the relaxations. Smearing is Gaussian, of 0.15 eV on a metal and otherwise 0.03, and energies are extrapolated to none. At each density, rigid molecules with extended chains were packed from random starts, the learned potential PET-MAD-S with D3 relaxed and varied the best of those, and DFT relaxed the lowest few. The free molecule is the lowest of up to four conformers, with its chain extended. A second search on the potential began from the lowest arrangements of the heads and their protons that it had found with ethyl tails.", "known_errors": "This kind of calculation missed our marks against measured monolayers, each of which was compared at its measured density, or else at the one with the lowest energy per molecule. For 33 layers the change of work function was off by 0.5 to 0.6 eV (69 to 87%, by the functional), mostly too negative, which is about as poor as guessing one value. Only 8 of those were measured from a clean face, and there rev-vdW-DF2 was off by 0.4 eV (56%). The tilts of 22 were off by 23° (109%), mostly too large. The thicknesses of 13 were off by 18%, and the densities of 18 by 19%, both mostly too small. The energies are unchecked. A second, harder search of 55 random layers found a packing over 0.1 eV lower for 3 of them, by up to 0.3 eV (16%). It moved their changes of work function, which depend strongly on the packing, by about 0.14 eV (12%) on average, and by up to 1.6 eV. Finer k-points moved 16 layers' energies by at most 0.02 eV (0.3% on average). The layer is a perfect crystal with at most three molecules in its cell, on a flat face. So small a cell can space the heads unevenly, which overstates a layer's crowding. A real layer has disordered chains, domains and pinholes, and may rebuild the face, as thiolates do on Cu, Ag and Au by binding adatoms. The search started from the stated form of the head, with acidic protons free to move, so another form may be lower. No barrier to forming the layer, or to its falling apart, was calculated. The energies leave out the entropy that a gas loses on binding, and any solvent, so they don't by themselves say which density forms. ", "face": {"name": "bare Cu₂O(111)", "made": "The slab was cut from the bulk crystal, with 4 trilayers, of which the lowest 2 are held. Its back is bare and relaxed. It keeps the lattice constants of r²SCAN+rVV10, and was relaxed again in each layer's own cell.", "reference": "In some cells the clean face takes another form, which in rev-vdW-DF2 lowers its energy by 0.13 eV per nm², and changes its work function by -0.13 eV. The energies and changes of work function all count from that form, whose gain per area and vacuum level are from runs in one such cell.", "caveat": "This is the stoichiometric face, whose singly bonded Cu have sunk sideways, 1.6 Å from their sites, and move easily. A face without them may be more stable, and wasn't tried."}, "molecule": {"formula": "C₁₁H₂₂S", "smiles": "SCCCCCCCCCC=C", "R": "undec-10-enyl"}, "equation": "R–SH → RS* + H*", "notation": "* marks what is on the face, and a negative energy is downhill from the clean face and the gas. The H* is on one of the face's anions. A tilt is from the face's normal, and the thickness runs from the clean face's highest atom to each molecule's highest, both other than H, and is averaged over the cell's molecules. The change of work function is that of the vacuum level over the face, against that under the slab. It leaves out band bending.", "layers": [{"molecules_per_nm²": 4.84, "area_per_molecule_Å²": 20.7, "molecules_in_the_cell": 3, "k_points": "2×3", "energy_of_the_equation_per_molecule_eV": {"rev-vdW-DF2": -2.4, "r²SCAN+rVV10": -2.56, "optB88-vdW": -2.79, "BEEF-vdW": -2.0}, "energy_per_area_in_rev-vdW-DF2_eV_per_nm²": -11.6, "change_of_work_function_eV": {"rev-vdW-DF2": -0.97, "r²SCAN+rVV10": -0.95, "optB88-vdW": -0.98, "BEEF-vdW": -0.86}, "tilt_of_each_tail_degrees": [31, 31, 31], "thickness_Å": 13.4, "gauche_bonds_within_the_cell's_tails": 0, "each_molecule's_bonds_to_the_face_Å": ["S–Cu 2.16, S–Cu 2.20", "S–Cu 2.16, S–Cu 2.16", "S–Cu 2.15, S–Cu 2.15"], "packings_relaxed_with_the_potential": 464, "DFT's_other_packings_above_it_eV_per_molecule": [0.02, 0.05], "doubts": ["Some of these results are doubtful; see the notes after them."], "notes_on_the_results": {"doubts": ["The molecules have pulled 2 Cu a cell out of the face, so they may go on to etch it."]}}, {"molecules_per_nm²": 3.23, "area_per_molecule_Å²": 31.0, "molecules_in_the_cell": 1, "k_points": "3×3", "energy_of_the_equation_per_molecule_eV": {"rev-vdW-DF2": -2.42, "r²SCAN+rVV10": -2.62, "optB88-vdW": -2.79, "BEEF-vdW": -2.17}, "energy_per_area_in_rev-vdW-DF2_eV_per_nm²": -7.8, "change_of_work_function_eV": {"rev-vdW-DF2": -1.05, "r²SCAN+rVV10": -1.02, "optB88-vdW": -1.05, "BEEF-vdW": -0.93}, "tilt_of_each_tail_degrees": [51], "thickness_Å": 9.9, "gauche_bonds_within_the_cell's_tails": 0, "each_molecule's_bonds_to_the_face_Å": ["S–Cu 2.17, S–Cu 2.20"], "packings_relaxed_with_the_potential": 215, "DFT's_other_packings_above_it_eV_per_molecule": [0.01, 0.15], "notes_on_the_results": {"doubts": ["One of the face's Cu has moved by 1.4 Å under the layer, and the values include that change of the face."]}}], "between_the_densities": {"molecules_per_nm²_with_the_lowest_energy_per_molecule": {"rev-vdW-DF2": 3.23, "r²SCAN+rVV10": 3.23, "optB88-vdW": 4.84, "BEEF-vdW": 3.23}, "one_density_is_within_0.05_eV_of_the_lowest_in_every_method": true, "energy_of_each_added_molecule_eV": {"from 3.23 to 4.84 per nm²": {"rev-vdW-DF2": -2.3, "r²SCAN+rVV10": -2.4, "optB88-vdW": -2.8, "BEEF-vdW": -1.6}}, "note": "An added molecule's energy is a small difference between two layers, which magnifies their errors several times."}, "structure_of_one_layer": {"molecules_per_nm²": 4.84, "cell_Å": [[0.0, 10.362, 0.0], [-5.982, 0.0, 0.0], [0.0, 0.0, 42.0]], "atoms_Å": ["O -5.47 6.92 1.00 held", "Cu -2.01 4.68 2.22 held", "Cu -0.87 7.84 1.72 held", "Cu -4.03 7.78 1.63 held", "Cu -5.60 5.26 1.69 held", "O -2.49 8.65 2.11 held", "O -3.14 5.58 3.47 held", "Cu -2.94 8.86 3.91 held", "Cu -4.65 6.40 4.16 held", "Cu -1.66 6.41 4.21 held", "Cu -0.22 9.05 4.25 held", "O -0.15 7.29 4.84 held", "O -3.21 9.02 5.77", "Cu -0.24 7.24 6.70", "Cu -4.69 9.87 6.51", "Cu -1.71 9.90 6.46", "Cu -3.25 7.30 6.47", "O -3.26 5.60 7.21", "O -0.33 7.16 8.57", "Cu -3.21 5.27 9.06", "Cu 0.11 9.62 10.92", "Cu -4.65 7.99 8.96", "Cu 1.64 6.36 11.16", "O -2.90 8.72 9.26", "O -2.48 1.74 1.00 held", "Cu -5.00 9.86 2.22 held", "Cu -3.86 2.66 1.72 held", "Cu -1.04 2.60 1.63 held", "Cu -2.60 0.08 1.69 held", "O -5.48 3.47 2.11 held", "O -0.15 0.39 3.47 held", "Cu -5.93 3.68 3.91 held", "Cu -1.66 1.22 4.16 held", "Cu -4.65 1.23 4.21 held", "Cu -3.21 3.87 4.25 held", "O -3.14 2.11 4.84 held", "O -0.27 3.86 5.76", "Cu -3.20 2.05 6.69", "Cu -1.79 4.71 6.46", "Cu -4.72 4.70 6.44", "Cu -0.24 2.13 6.50", "O -0.21 0.37 7.20", "O -3.28 2.02 8.56", "Cu -0.34 11.21 9.01", "Cu -4.80 3.11 8.70", "Cu -1.72 3.12 8.79", "Cu -3.17 10.53 8.80", "O -0.23 4.21 9.25", "S -0.90 11.57 11.07", "C 0.50 12.38 12.00", "C 0.53 11.94 13.46", "C 1.75 12.50 14.20", "C 1.85 12.05 15.66", "C 3.07 12.63 16.38", "C 3.18 12.21 17.85", "C 4.41 12.81 18.54", "C 4.54 12.43 20.02", "C 5.83 12.98 20.65", "C 6.02 12.60 22.08", "C 6.37 13.44 23.06", "H 1.45 12.15 11.49", "H 0.34 13.47 11.91", "H -0.40 12.25 13.97", "H 0.54 10.83 13.52", "H 2.67 12.20 13.66", "H 1.73 13.61 14.15", "H 0.93 12.35 16.20", "H 1.88 10.95 15.71", "H 3.03 13.73 16.32", "H 3.99 12.33 15.84", "H 2.27 12.52 18.39", "H 3.22 11.11 17.92", "H 5.32 12.50 18.00", "H 4.37 13.91 18.45", "H 4.54 11.33 20.12", "H 3.67 12.79 20.59", "H 6.69 12.60 20.06", "H 5.86 14.08 20.55", "H 5.87 11.54 22.33", "H 6.53 14.51 22.87", "H 6.51 13.09 24.09", "S 2.86 4.57 11.10", "C 4.35 5.27 11.95", "C 4.38 4.82 13.41", "C 5.57 5.41 14.16", "C 5.68 4.97 15.62", "C 6.88 5.61 16.32", "C 7.04 5.20 17.78", "C 8.25 5.84 18.46", "C 8.43 5.46 19.92", "C 9.73 6.01 20.52", "C 9.97 5.61 21.94", "C 10.36 6.43 22.92", "H 5.23 4.91 11.39", "H 4.34 6.37 11.88", "H 3.44 5.12 13.91", "H 4.40 3.72 13.45", "H 6.51 5.14 13.62", "H 5.52 6.51 14.12", "H 4.75 5.24 16.16", "H 5.76 3.87 15.68", "H 6.80 6.71 16.25", "H 7.81 5.34 15.77", "H 6.12 5.48 18.34", "H 7.11 4.10 17.86", "H 9.16 5.55 17.89", "H 8.18 6.94 18.37", "H 8.43 4.35 20.02", "H 7.56 5.81 20.52", "H 10.56 5.64 19.89", "H 9.75 7.11 20.43", "H 9.82 4.54 22.17", "H 10.52 7.50 22.74", "H 10.54 6.08 23.93", "S 0.99 8.13 12.20", "C 2.57 8.88 12.82", "C 2.82 8.43 14.25", "C 4.06 9.06 14.87", "C 4.23 8.64 16.33", "C 5.44 9.26 17.02", "C 5.55 8.85 18.49", "C 6.76 9.46 19.20", "C 6.84 9.09 20.68", "C 8.10 9.65 21.36", "C 8.19 9.32 22.82", "C 8.47 10.20 23.78", "H 3.42 8.58 12.17", "H 2.49 9.98 12.75", "H 1.93 8.68 14.86", "H 2.90 7.33 14.28", "H 4.96 8.78 14.29", "H 3.99 10.16 14.81", "H 3.31 8.90 16.89", "H 4.31 7.53 16.38", "H 5.37 10.37 16.95", "H 6.36 8.98 16.49", "H 4.63 9.15 19.02", "H 5.60 7.75 18.56", "H 7.69 9.13 18.69", "H 6.73 10.56 19.09", "H 6.82 7.99 20.80", "H 5.94 9.47 21.21", "H 8.98 9.22 20.83", "H 8.16 10.74 21.22", "H 8.01 8.27 23.08", "H 8.65 11.25 23.56", "H 8.53 9.90 24.83", "H -0.25 5.13 8.90", "H -2.78 8.70 10.24", "H -1.12 7.70 8.85"]}, "run_times": ["rev-vdW-DF2 relaxation of a molecule in VASP, with the learned potential PET-MAD-S choosing the steps, 4 runs (34 atoms): 273 to 756 s each on 32 vCPUs (AMD EPYC).", "single points of a molecule in VASP, in rev-vdW-DF2, optB88-vdW, BEEF-vdW (34 atoms): 406 s on 32 vCPUs (AMD EPYC).", "single points of a molecule in VASP, in r²SCAN+rVV10 (34 atoms): 473 s on 32 vCPUs (Intel Xeon).", "search over packings with the learned potential PET-MAD-S and D3, 7 runs (75 to 150 atoms): 656 to 2,591 s each on 32 vCPUs (AMD EPYC).", "rev-vdW-DF2 relaxation in VASP, with the learned potential PET-MAD-S choosing the steps, 7 runs (58 to 150 atoms): 439 to 2,406 s each on 32 vCPUs (AMD EPYC).", "rev-vdW-DF2 relaxation in VASP, with the learned potential PET-MAD-S choosing the steps, 4 runs (24 to 48 atoms): 1,128 to 10,927 s each on 16 vCPUs (AMD EPYC).", "single points in VASP, in rev-vdW-DF2, optB88-vdW, BEEF-vdW, 2 runs (58 to 150 atoms): 632 to 944 s each on 32 vCPUs (AMD EPYC).", "single points in VASP, in r²SCAN+rVV10, 4 runs (24 to 150 atoms): 332 to 1,253 s each on 32 vCPUs (AMD EPYC).", "single points in VASP, in rev-vdW-DF2, with spin, 2 runs (58 to 150 atoms): 439 to 1,365 s each on 32 vCPUs (AMD EPYC).", "single points in VASP, in rev-vdW-DF2, optB88-vdW, BEEF-vdW, 2 runs (24 to 48 atoms): 1,032 to 2,049 s each on 16 vCPUs (AMD EPYC).", "search over packings with the learned potential PET-MAD-S and D3, 7 runs (33 to 58 atoms): 146 to 344 s each on 16 vCPUs (AMD EPYC)."]}